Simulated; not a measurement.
{"material": "amorphous Ge₂₃Sb₁₇Te₆₀", "family": "chalcogenide glasses", "design": {"Ge": 23, "As": 0, "Sb": 17, "Si": 0, "Ga": 0, "chalcogens": {"Te": 100}}, "nominal_atomic_percent": {"Ge": 23, "Sb": 17, "Te": 60.0}, "method": "One small cell of this glass, which a learned potential quenched from the melt. r²SCAN-D3 in the DFT code relaxed the atoms without spin, in a cell whose volume the potential had set, and HSE06 was run on the result. A gap lies between a cell's highest filled and lowest empty levels at Γ. The gap without tail states leaves about four orbitals per hundred atoms out of each band. The formation energy is from the elements' crystals, with no correction. The quench is many orders of magnitude faster than any real melt's, and the glass has no hydrogen or pores, so a deposited film may be denser or lighter. This composition may crystallise or unmix when it is really melted. In tests r²SCAN-D3 lowered the potential's resting cells by 20 to 75 meV/atom, so the potential's structures are approximate.", "check_against_measurements": "None of these values has been checked against measurements.", "atoms_in_the_cell": {"Ge": 19, "Sb": 14, "Te": 49}, "shows_crystalline_order": false, "formation_energy_ev_per_atom": 0.016, "r2scan_gap_ev": 0.365, "r2scan_gap_without_tail_states_ev": 0.873, "hse06_gap_ev": 0.534, "hse06_gap_without_tail_states_ev": 1.13, "relaxation": {"converged": true, "steps": 19, "energy_change_ev": -2.69, "largest_force_left_ev_per_angstrom": 0.041}, "structure_from_the_learned_potential": {"cubic_cell_side_angstrom": 13.945, "positions_angstrom": {"Ge": [[6.639, 11.914, 7.704], [5.852, 3.894, 6.131], [6.146, 2.273, 9.835], [12.803, 7.265, 12.407], [3.082, 8.191, 0.65], [13.29, 5.632, 0.406], [13.145, 11.579, 7.064], [2.834, 12.085, 2.564], [13.496, 13.528, 3.969], [0.714, 0.96, 0.822], [6.901, 13.033, 13.192], [8.217, 11.97, 11.38], [7.347, 8.321, 6.448], [3.217, 5.643, 1.256], [4.271, 13.024, 10.33], [9.511, 11.108, 5.363], [11.298, 12.938, 9.535], [3.842, 4.417, 7.521], [13.478, 1.812, 12.72]], "Sb": [[2.719, 2.113, 3.957], [10.492, 0.897, 3.954], [0.844, 9.798, 10.148], [1.4, 0.777, 8.613], [10.605, 13.603, 1.231], [9.825, 1.849, 11.709], [10.468, 10.444, 12.297], [13.376, 5.923, 3.565], [7.053, 6.747, 1.182], [9.605, 5.072, 5.092], [4.153, 8.645, 8.619], [9.085, 5.091, 9.525], [12.818, 5.653, 7.726], [6.009, 10.892, 0.752]], "Te": [[3.293, 1.102, 1.267], [12.569, 0.24, 7.507], [10.68, 6.831, 3.125], [10.356, 7.034, 7.484], [12.082, 10.852, 4.76], [10.202, 7.569, 12.011], [1.568, 4.472, 13.579], [6.622, 5.981, 4.758], [6.606, 7.923, 12.546], [5.497, 4.459, 0.77], [8.265, 9.35, 3.945], [13.884, 12.462, 1.473], [12.216, 3.764, 5.579], [9.641, 10.931, 1.066], [5.926, 10.927, 10.309], [1.69, 10.891, 7.338], [8.338, 13.423, 5.107], [3.309, 10.943, 13.844], [4.567, 0.372, 8.067], [7.705, 3.819, 11.814], [13.78, 7.612, 5.891], [5.031, 8.269, 2.511], [11.221, 3.207, 9.596], [0.911, 2.686, 10.656], [3.024, 6.788, 6.801], [0.67, 8.482, 2.073], [5.51, 12.333, 3.063], [8.949, 10.336, 7.82], [5.152, 10.032, 6.274], [6.526, 7.154, 8.844], [12.084, 10.243, 9.147], [0.408, 6.782, 10.304], [1.737, 12.663, 10.964], [2.082, 13.361, 5.074], [5.075, 0.75, 12.19], [3.927, 7.491, 12.054], [11.684, 3.542, 13.639], [13.638, 2.237, 2.883], [7.928, 3.202, 7.593], [4.288, 4.234, 10.039], [5.516, 1.835, 4.597], [8.083, 0.878, 0.697], [2.117, 9.782, 4.025], [12.145, 13.504, 12.02], [8.689, 13.86, 9.566], [13.648, 9.71, 12.924], [2.643, 5.158, 3.753], [9.007, 3.091, 3.045], [1.648, 3.152, 6.806]]}}, "structure_relaxed_by_dft": {"cubic_cell_side_angstrom": 13.945, "positions_angstrom": {"Ge": [[6.657, 12.079, 7.769], [5.655, 3.962, 5.977], [5.945, 2.355, 9.744], [12.977, 7.149, 12.615], [3.511, 8.084, 0.726], [13.436, 5.529, 0.641], [13.169, 11.467, 7.355], [2.781, 12.282, 2.492], [13.35, 13.649, 4.093], [0.628, 1.114, 0.814], [6.609, 13.31, 13.13], [7.988, 12.036, 11.468], [6.859, 8.159, 5.891], [3.457, 5.571, 1.253], [3.971, 13.164, 10.37], [9.688, 11.129, 5.654], [10.694, 12.583, 9.547], [3.697, 4.546, 7.418], [13.493, 1.8, 12.605]], "Sb": [[2.572, 2.112, 3.958], [10.483, 0.888, 3.927], [1.091, 9.867, 10.329], [1.231, 0.699, 8.63], [10.758, 13.771, 1.12], [9.714, 1.918, 11.746], [10.951, 10.412, 12.507], [13.292, 5.546, 3.899], [7.292, 6.507, 0.587], [9.56, 4.954, 5.022], [4.379, 8.505, 8.525], [8.981, 4.763, 9.072], [12.976, 5.188, 8.175], [6.064, 11.263, 0.862]], "Te": [[3.202, 1.073, 1.292], [12.135, 13.887, 7.636], [10.799, 6.407, 2.885], [10.945, 7.072, 7.408], [12.242, 10.735, 4.996], [10.342, 7.633, 12.288], [1.723, 4.565, 13.547], [6.346, 6.012, 4.409], [6.599, 7.889, 12.132], [5.619, 4.233, 0.651], [8.847, 8.942, 4.447], [13.751, 12.643, 1.528], [12.055, 3.587, 5.726], [9.958, 11.08, 1.209], [5.72, 11.127, 10.287], [1.77, 11.01, 7.575], [8.367, 13.3, 5.159], [3.395, 10.949, 0.0], [4.198, 0.494, 8.1], [7.686, 3.996, 11.479], [13.578, 7.399, 6.386], [5.763, 8.313, 2.134], [11.091, 2.921, 9.266], [1.022, 2.724, 10.641], [3.076, 6.967, 6.559], [1.195, 8.265, 2.178], [5.383, 12.375, 3.334], [9.028, 10.613, 8.133], [5.079, 10.186, 6.255], [7.018, 7.423, 8.414], [12.376, 9.969, 9.392], [0.494, 6.742, 10.436], [1.412, 12.829, 11.067], [1.921, 13.337, 5.093], [4.842, 1.015, 12.069], [3.86, 7.355, 12.057], [11.811, 3.65, 13.443], [13.453, 2.343, 2.831], [7.683, 2.945, 7.292], [4.346, 4.596, 9.883], [5.434, 1.883, 4.437], [8.155, 1.105, 0.315], [1.87, 10.105, 4.066], [12.048, 13.644, 11.902], [8.364, 0.192, 9.809], [13.698, 9.704, 13.217], [2.742, 5.038, 3.717], [8.787, 2.964, 3.133], [1.54, 3.217, 6.793]]}}, "run_times": ["a learned potential's quench at 0.5 K/ps in LAMMPS, 4 melts to a run, 4 runs (400 atoms): 5,783 to 6,894 s each on 4 vCPUs (AMD EPYC).", "a learned potential's quench of 6 small cells in LAMMPS (82 atoms): 272 s on 4 vCPUs (AMD EPYC).", "r²SCAN-D3 relaxation, 6 runs (80 to 83 atoms): 145 to 365 s each on 16 vCPUs (AMD EPYC, Intel Xeon).", "r²SCAN-D3 single point, 6 runs (80 to 83 atoms): 11 to 34 s each on 16 vCPUs (AMD EPYC, Intel Xeon).", "HSE06 single point, 6 runs (80 to 83 atoms): 31 to 51 s each on 16 vCPUs (AMD EPYC, Intel Xeon)."]}